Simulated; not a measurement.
{"series": "Wet etching of Ge(OH)₃–OSiH₃ by water", "what_changes": "the number of explicit waters", "about": "These values are gathered from the members' own records, and the series may have further members that aren't given here. A pair of members is compared in the methods that have both. The methods disagree on it if two put it in opposite orders, each by more than any stated margin, and it's otherwise too close to tell if one is within that margin. Signs are counted likewise. A percentage is null where the mean size is within the margin. Agreement between methods doesn't show that they're right.", "quantities": [{"quantity": "the free-energy barrier at 25 °C, in kJ/mol, as the largest rise from the separate reactants, their complex or an intermediate", "methods_and_checks": ["Each cluster is a free molecule, whose name gives the bond that breaks after a dash, or as atoms 1 and 2 of its SMILES, and one step's rate isn't a film's etch rate. The functionals' values are def2-TZVPD single points by PySCF 2.15.1, in SMD water unless another continuum is named, on B3LYP-D4's structures, which a learned potential proposed, and with B3LYP-D4's vibrations. Any CCSD(T) is Psi4 1.11's DLPNO, with MP2's correction to the basis limit and ωB97M-V's solvation. The separate reactants are the cluster alone, and the etchant with its waters, each at 1 mol/L but for water, which is pure. Every method's barrier is along the path whose top is the lowest found by ωB97M-V, though it may start from a minimum beside that path, and every method's highest free energy is on that same path, which needn't be the lowest by the other methods. These calculations missed their check against measurements. ωB97M-V's barriers are 13 kJ/mol (17%) off on average for molecules in water, and order 49 of 53 clearly different pairs rightly, but its differences are about as far off as the measured ones are large. Against films' etch rates it's 27 kJ/mol (30%) off for Si, Ge and their compounds, and 44 (54%) too low for metals' oxides. It orders only 24 of 35 clear pairs of films rightly, and wrongly makes nitride faster than silica in dilute HF, and Ge slower than Si in H₂O₂."], "members": [{"member": "no further water molecules", "note": "Direct.", "ωB97M-V": 106.5, "PBE0-D3(BJ)": 103.0, "r²SCAN-D4": 93.0, "LC-ωPBE-D3(BJ)": 109.6, "CCSD(T)": 122.1, "ωB97M-V in C-PCM": 103.1}, {"member": "1 further water molecule", "note": "Associative.", "ωB97M-V": 79.1, "PBE0-D3(BJ)": 76.6, "r²SCAN-D4": 62.3, "LC-ωPBE-D3(BJ)": 82.2, "CCSD(T)": 97.8, "ωB97M-V in C-PCM": 79.0}, {"member": "2 further water molecules", "note": "Associative.", "ωB97M-V": 62.4, "PBE0-D3(BJ)": 57.1, "r²SCAN-D4": 41.6, "LC-ωPBE-D3(BJ)": 64.5, "ωB97M-V in C-PCM": 69.5}, {"member": "3 further water molecules", "note": "Associative.", "ωB97M-V": 51.8, "PBE0-D3(BJ)": 46.9, "r²SCAN-D4": 37.4, "LC-ωPBE-D3(BJ)": 54.0, "CCSD(T)": 72.1, "ωB97M-V in C-PCM": 55.4}, {"member": "4 further water molecules", "note": "Associative.", "ωB97M-V": 52.9, "PBE0-D3(BJ)": 49.0, "r²SCAN-D4": 35.7, "LC-ωPBE-D3(BJ)": 56.7, "ωB97M-V in C-PCM": 60.4}, {"member": "6 further water molecules", "note": "Associative.", "ωB97M-V": 44.0, "PBE0-D3(BJ)": 41.6, "r²SCAN-D4": 34.6, "LC-ωPBE-D3(BJ)": 47.1, "ωB97M-V in C-PCM": 43.4}], "agreement": {"margin": 4.0, "all methods": {"on_each_member's_sign": {"agree": 6, "disagree": 0}, "on_each_pair's_order": {"agree": 12, "disagree": 0, "too_close_to_tell": 3}}, "PBE0-D3(BJ) against ωB97M-V": {"on_each_member's_sign": {"agree": 6, "disagree": 0}, "on_each_pair's_order": {"agree": 14, "disagree": 0, "too_close_to_tell": 1}, "mean_difference": -3.75, "mean_absolute_difference_as_percent_of_the_mean_size": 5.7, "mean_absolute_difference_in_changes_between_members_as_percent_of_their_mean_size": 5.5}, "r²SCAN-D4 against ωB97M-V": {"on_each_member's_sign": {"agree": 6, "disagree": 0}, "on_each_pair's_order": {"agree": 12, "disagree": 0, "too_close_to_tell": 3}, "mean_difference": -15.3, "mean_absolute_difference_as_percent_of_the_mean_size": 23.2, "mean_absolute_difference_in_changes_between_members_as_percent_of_their_mean_size": 17.5}, "LC-ωPBE-D3(BJ) against ωB97M-V": {"on_each_member's_sign": {"agree": 6, "disagree": 0}, "on_each_pair's_order": {"agree": 14, "disagree": 0, "too_close_to_tell": 1}, "mean_difference": 2.9, "mean_absolute_difference_as_percent_of_the_mean_size": 4.4, "mean_absolute_difference_in_changes_between_members_as_percent_of_their_mean_size": 2.8}, "ωB97M-V in C-PCM against ωB97M-V": {"on_each_member's_sign": {"agree": 6, "disagree": 0}, "on_each_pair's_order": {"agree": 14, "disagree": 0, "too_close_to_tell": 1}, "mean_difference": 2.35, "mean_absolute_difference_as_percent_of_the_mean_size": 5.6, "mean_absolute_difference_in_changes_between_members_as_percent_of_their_mean_size": 20.1}, "CCSD(T) against ωB97M-V": {"on_each_member's_sign": {"agree": 3, "disagree": 0}, "on_each_pair's_order": {"agree": 3, "disagree": 0}, "mean_difference": 18.2, "mean_absolute_difference_as_percent_of_the_mean_size": 23.0, "mean_absolute_difference_in_changes_between_members_as_percent_of_their_mean_size": 8.6}}}, {"quantity": "the path's highest free energy above the separate reactants at 25 °C, in kJ/mol", "methods_and_checks": ["Each cluster is a free molecule, whose name gives the bond that breaks after a dash, or as atoms 1 and 2 of its SMILES, and one step's rate isn't a film's etch rate. The functionals' values are def2-TZVPD single points by PySCF 2.15.1, in SMD water unless another continuum is named, on B3LYP-D4's structures, which a learned potential proposed, and with B3LYP-D4's vibrations. Any CCSD(T) is Psi4 1.11's DLPNO, with MP2's correction to the basis limit and ωB97M-V's solvation. The separate reactants are the cluster alone, and the etchant with its waters, each at 1 mol/L but for water, which is pure. Every method's barrier is along the path whose top is the lowest found by ωB97M-V, though it may start from a minimum beside that path, and every method's highest free energy is on that same path, which needn't be the lowest by the other methods. These calculations missed their check against measurements. ωB97M-V's barriers are 13 kJ/mol (17%) off on average for molecules in water, and order 49 of 53 clearly different pairs rightly, but its differences are about as far off as the measured ones are large. Against films' etch rates it's 27 kJ/mol (30%) off for Si, Ge and their compounds, and 44 (54%) too low for metals' oxides. It orders only 24 of 35 clear pairs of films rightly, and wrongly makes nitride faster than silica in dilute HF, and Ge slower than Si in H₂O₂."], "members": [{"member": "no further water molecules", "ωB97M-V": 106.5, "PBE0-D3(BJ)": 103.0, "r²SCAN-D4": 93.0, "LC-ωPBE-D3(BJ)": 109.6, "CCSD(T)": 122.1, "ωB97M-V in C-PCM": 103.1}, {"member": "1 further water molecule", "ωB97M-V": 79.1, "PBE0-D3(BJ)": 76.6, "r²SCAN-D4": 62.3, "LC-ωPBE-D3(BJ)": 82.2, "CCSD(T)": 97.8, "ωB97M-V in C-PCM": 79.0}, {"member": "2 further water molecules", "ωB97M-V": 62.4, "PBE0-D3(BJ)": 57.1, "r²SCAN-D4": 41.6, "LC-ωPBE-D3(BJ)": 64.5, "ωB97M-V in C-PCM": 69.5}, {"member": "3 further water molecules", "ωB97M-V": 51.8, "PBE0-D3(BJ)": 46.9, "r²SCAN-D4": 37.4, "LC-ωPBE-D3(BJ)": 54.0, "CCSD(T)": 72.1, "ωB97M-V in C-PCM": 55.4}, {"member": "4 further water molecules", "ωB97M-V": 52.9, "PBE0-D3(BJ)": 49.0, "r²SCAN-D4": 35.7, "LC-ωPBE-D3(BJ)": 56.7, "ωB97M-V in C-PCM": 60.4}, {"member": "6 further water molecules", "ωB97M-V": 44.0, "PBE0-D3(BJ)": 41.6, "r²SCAN-D4": 34.6, "LC-ωPBE-D3(BJ)": 47.1, "ωB97M-V in C-PCM": 43.4}], "agreement": {"margin": 4.0, "all methods": {"on_each_member's_sign": {"agree": 6, "disagree": 0}, "on_each_pair's_order": {"agree": 12, "disagree": 0, "too_close_to_tell": 3}}, "PBE0-D3(BJ) against ωB97M-V": {"on_each_member's_sign": {"agree": 6, "disagree": 0}, "on_each_pair's_order": {"agree": 14, "disagree": 0, "too_close_to_tell": 1}, "mean_difference": -3.75, "mean_absolute_difference_as_percent_of_the_mean_size": 5.7, "mean_absolute_difference_in_changes_between_members_as_percent_of_their_mean_size": 5.5}, "r²SCAN-D4 against ωB97M-V": {"on_each_member's_sign": {"agree": 6, "disagree": 0}, "on_each_pair's_order": {"agree": 12, "disagree": 0, "too_close_to_tell": 3}, "mean_difference": -15.3, "mean_absolute_difference_as_percent_of_the_mean_size": 23.2, "mean_absolute_difference_in_changes_between_members_as_percent_of_their_mean_size": 17.5}, "LC-ωPBE-D3(BJ) against ωB97M-V": {"on_each_member's_sign": {"agree": 6, "disagree": 0}, "on_each_pair's_order": {"agree": 14, "disagree": 0, "too_close_to_tell": 1}, "mean_difference": 2.9, "mean_absolute_difference_as_percent_of_the_mean_size": 4.4, "mean_absolute_difference_in_changes_between_members_as_percent_of_their_mean_size": 2.8}, "ωB97M-V in C-PCM against ωB97M-V": {"on_each_member's_sign": {"agree": 6, "disagree": 0}, "on_each_pair's_order": {"agree": 14, "disagree": 0, "too_close_to_tell": 1}, "mean_difference": 2.35, "mean_absolute_difference_as_percent_of_the_mean_size": 5.6, "mean_absolute_difference_in_changes_between_members_as_percent_of_their_mean_size": 20.1}, "CCSD(T) against ωB97M-V": {"on_each_member's_sign": {"agree": 3, "disagree": 0}, "on_each_pair's_order": {"agree": 3, "disagree": 0}, "mean_difference": 18.2, "mean_absolute_difference_as_percent_of_the_mean_size": 23.0, "mean_absolute_difference_in_changes_between_members_as_percent_of_their_mean_size": 8.6}}}]}